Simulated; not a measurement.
{"what": "One Ar atom of 50 eV hits Mo(110), with half a layer of O in threefold hollows (2×1), at 30° from the normal, as an ion from a plasma would", "aimed_at": "point 1 of an evenly scattered sequence, travelling at 198° from the x axis", "series": "Other records change one of the energy, the projectile, the angle, the aim and the surface.", "method": "Born–Oppenheimer dynamics on r²SCAN forces from plane-wave PAW DFT in VASP, at a cutoff of 400 eV, with the PAW files Mo_sv_GW, O_GW_new and Ar_GW, the Γ point, Gaussian smearing of 0.2 eV and no dipole correction. Our script moved the atoms by velocity Verlet, with a varying time step. The slab was relaxed in r²SCAN, to forces of 0.03 eV/Å, and starts at rest, with no thermal or zero-point motion. The Ar arrives as a neutral atom with 50 eV far from the surface, and stands for an ion that has been neutralised on its way in. The atoms at the slab's back are on weak springs, with friction and a mass of at least 16 daltons, so that they take up the shock as a deep solid would. Atoms over 5.4 Å to the side of the first contact have a weaker friction, which takes up what would have spread sideways, unless the projectile has touched them or they're off their sites. Spin-polarised states are tried as atoms come loose, but only for H and for those with two or more unpaired electrons when free, and not always for fast ones, which can be taken out from 1 Å beyond a bond's length. If a trial's state is lower, and the atom or group that gains the moment is loose, that gets the difference back as motion, having been pulled back by too high a state. Otherwise the difference is lost. Whatever comes clear of the slab is taken out of the cell, and its energy is corrected for the rest of its way by calculating it and the slab apart. The run ends 60 fs after the last atom had 1 eV or was on its way out, or at a limit of time or steps. It goes on for up to 510 fs after the hardest collision while a halogen, or a projectile heavier than He, is driven in and most of the energy is potential, since it may then rebound. If a bond has changed, an atom other than H is over 2 Å from its place, or the slab has gained or lost an atom, it's then relaxed with its back held, which is a sudden quench.", "surface": "The slab was cut from the bulk crystal, with 4 atomic layers. The lowest 2 are held at the bulk's places. The pattern of O is borrowed from W(110). For this impact it was repeated sideways, to 1.62 times the area and thickened by 2.2 Å of its crystal. The cell is Mo₁₃₀O₁₃, over 182 Å², and 10.0 Å thick. Here only 26 atoms count as its back, and the rest are free.", "known_errors": "This is one trajectory, and no yield or mean. The first collision changes smoothly with the aim and the energy, but what leaves and what damage stays can change wholly with a shift of a few tenths of an Å, as a real surface's vibrations would bring. The surface is undamaged, where one under a plasma is soon disordered. The electrons stay in their ground state, so an ion's neutralisation energy and any heating of the electrons are left out. Along the part of its path that lies no more than 1 Å outside the slab, Lindhard and Scharff's formula puts the projectile's loss to them at 1.9 eV (4% of its energy), which is only a rough guide for so slow an atom. The usual cells' sizes and frictions were tested with the learned potential NEP89 and a ZBL repulsion, on 780 impacts of Ar at 25 to 75 eV on 13 surfaces, against cells of about 800 to 1,500 atoms, which for the amorphous ones were wider but no deeper. The projectile's fate was the same in 97%, and the energy that it kept differed by a mean 0.4% of the impact's. Where either cell lost an atom off its top, both lost as many in about 70%. The counts of broken bonds differed by 28% of their mean. This sort of impact hasn't been checked against measurements.", "depths": "Depths count down from the host's top, which is the highest atom of its own elements in the slab at rest, outside any loose molecule, and are negative above that. Bonds are judged by distance.", "first_atoms_near_the_line_of_flight_in_r²SCAN": [{"atom": "Mo", "depth_Å": 0.0, "off_the_line_by_Å": 0.18, "bonded_to": "10 Mo and 2 O", "its_shortest_bond_Å": 2.04, "Bader_charge_e": 0.61}, {"atom": "O", "depth_Å": -1.12, "off_the_line_by_Å": 1.82, "bonded_to": "3 Mo", "its_shortest_bond_Å": 2.03, "Bader_charge_e": -1.08}, {"atom": "Mo", "depth_Å": 2.22, "off_the_line_by_Å": 0.74, "bonded_to": "14 Mo", "its_shortest_bond_Å": 2.66, "Bader_charge_e": 0.06}, {"atom": "Mo", "depth_Å": 2.22, "off_the_line_by_Å": 1.98, "bonded_to": "14 Mo", "its_shortest_bond_Å": 2.66, "Bader_charge_e": 0.06}], "outcome_in_r²SCAN": "The Ar is reflected, and keeps 11.76 eV (23.5% of its energy). Nothing else leaves within 555 fs. Once relaxed, atoms of the slab that have moved by over 1 Å: 1 O (it began 1.1 Å above the host's top). The furthest move is 2.53 Å. Bonds between its remaining atoms that are broken: 2 Mo–O. New ones: 2 Mo–O (2.04 to 2.05 Å).", "the_trajectory_in_r²SCAN": {"fs": 555, "steps": 223, "the_projectile's_greatest_depth_Å": -1.11, "its_closest_approaches_Å": {"Mo": 1.36, "O": 1.99}, "what_came_clear": [{"what": "Ar", "through": "the top", "clear_after_fs": 76, "kinetic_energy_far_away_eV": 11.76, "degrees_from_the_normal": 25, "turned_by_degrees": 162, "cost_of_the_rest_of_its_way_when_taken_out_eV": 0.02}], "greatest_kinetic_energy_of_one_of_the_slab's_atoms_eV": {"Mo": {"in_the_trajectory": 32.53, "from_a_head-on_collision_of_two_free_atoms": 41.51}, "O": {"in_the_trajectory": 1.07, "from_a_head-on_collision_of_two_free_atoms": 40.84}}, "where_the_energy_is_at_the_end_eV": {"the_motion_of_all_that_left": 11.76, "the_motion_of_all_that_stayed": 6.36, "potential_energy": 6.85, "taken_up_by_friction": 25.17, "lost_by_the_total's_error": -0.15}, "some_steps": {"columns": ["fs", "the projectile's depth, Å", "its kinetic energy, eV", "its nearest atom, Å", "the slab's kinetic energy, eV", "the potential energy, eV"], "rows": [[0.8, -4.1, 50.02, "O 3.51", 0.0, -0.03], [5.0, -3.54, 49.98, "O 3.25", 0.0, -0.03], [9.2, -2.98, 49.89, "O 3.11", 0.0, 0.06], [13.4, -2.42, 49.42, "Mo 2.74", 0.0, 0.54], [17.6, -1.86, 46.93, "Mo 2.10", 0.02, 2.97], [22.8, -1.26, 21.23, "Mo 1.45", 2.13, 26.57], [24.7, -1.14, 5.48, "Mo 1.36", 8.48, 36.22], [35.4, -1.54, 10.25, "O 2.26", 32.21, 7.6], [45.3, -2.19, 11.56, "O 2.84", 21.9, 16.68], [54.0, -2.78, 11.77, "Mo 3.26", 21.9, 16.44], [62.6, -3.37, 11.8, "O 3.68", 23.03, 15.26], [71.2, -3.96, 11.78, "O 3.95", 19.83, 18.45], [113.6, null, null, null, 9.25, 25.01], [533.6, null, null, null, 5.76, 8.05]]}}, "the_hardest_collision": {"about": "The step with the greatest force on the projectile, before anything had left. Its potential energy counts from the slab at rest and the projectile far away, and is a single point in each method on r²SCAN's structures. ", "fs": 24.7, "depth_Å": -1.14, "nearest_atom": "Mo", "distance_Å": 1.36, "r²SCAN_force_eV_per_Å": 124.5, "the_projectile's_kinetic_energy_eV": 5.48, "potential_energy_eV": {"r²SCAN": 36.22, "r²SCAN+rVV10": 36.0, "PBEsol": 34.85, "RPBE": 36.76}, "the_methods'_spread": "1.91 eV, which is 4% of the impact's energy"}, "afterwards": {"about": "The slab was relaxed in r²SCAN to forces of 0.04 eV/Å, which can leave a few tenths of an eV of strain. The lasting energy is that of this slab, and of each atom or group that was taken out, relaxed and at rest, over the untouched slab's and the free projectile's. The other methods' are single points on r²SCAN's structures. One k-point couples the damage to its periodic images, so each method's value includes +0.17 eV, by which a shifted 2×2 mesh changes r²SCAN's on the same structures. Each atom's places are those of its periodic image that began nearest the first contact, which needn't be the one that was pushed.", "lasting_energy_eV (negative is downhill)": {"r²SCAN": 0.43, "r²SCAN+rVV10": 0.43, "PBEsol": 0.34, "RPBE": 0.37}, "methods_on_its_sign": "they agree", "starting_places_with_no_like_atom_within_1_Å": "1 O", "the_furthest_moves_of_over_1_Å": ["O from -3.10 0.56 1.12 to -5.63 0.57 1.15"]}, "starting_structure": {"about": "36 atoms at and beneath the first contact, relaxed in r²SCAN. All places are in Cartesian Å, with x and y from the aim, and z from the host's top. The line of flight crosses x = y = 0 at z = 3.11.", "cell": [[-9.076, 10.268, 0.0], [-6.353, -12.835, 0.0], [0.0, 0.0, 24.0]], "atoms": ["O 2.35 0.57 1.12", "O -2.19 -2.00 1.12", "O -3.10 0.56 1.12", "O 1.44 3.13 1.12", "O 3.25 -2.00 1.12", "O -1.28 -4.57 1.12", "O -4.01 3.13 1.12", "Mo -1.66 -0.38 0.00", "Mo -0.75 -2.95 0.00", "Mo -2.56 2.19 0.00", "Mo 2.88 2.19 0.00", "Mo 3.79 -0.38 0.00", "Mo 1.97 4.75 0.00", "Mo 0.16 -5.51 0.00", "Mo 0.93 -0.27 -0.08", "Mo 0.03 2.29 -0.08", "Mo 1.84 -2.84 -0.08", "Mo -4.51 -0.27 -0.08", "Mo -3.60 -2.84 -0.08", "Mo -0.88 4.86 -0.08", "Mo 1.94 0.95 -2.22", "Mo -2.60 -1.62 -2.22", "Mo 2.85 -1.62 -2.22", "Mo -3.51 0.95 -2.22", "Mo 1.03 3.51 -2.22", "Mo -1.69 -4.19 -2.22", "Mo -0.80 0.96 -2.27", "Mo 0.11 -1.61 -2.27", "Mo -1.71 3.52 -2.27", "Mo 1.02 -4.18 -2.27", "Mo 4.65 0.96 -2.27", "Mo 1.04 -0.36 -4.49", "Mo 0.13 2.21 -4.49", "Mo -1.69 -0.34 -4.49", "Mo -0.78 -2.90 -4.49", "Mo -2.60 2.23 -4.49"]}, "run_times": ["r²SCAN relaxation in VASP (143 atoms): 10,318 s on 32 vCPUs (AMD EPYC).", "single points of a free atom or molecule in VASP, in several spin states (r²SCAN) (1 atoms): 32 s on 16 vCPUs (AMD EPYC).", "a leg of a r²SCAN trajectory in VASP, 5 runs (144 atoms): 8,632 to 12,253 s each on 32 vCPUs (AMD EPYC).", "single points in VASP (r²SCAN, r²SCAN+rVV10, PBEsol, RPBE), 3 runs (143 to 144 atoms): 1,731 to 2,395 s each on 32 vCPUs (AMD EPYC, Intel Xeon).", "single points of a free atom or molecule in VASP, in several spin states (r²SCAN, r²SCAN+rVV10, PBEsol, RPBE) (1 atoms): 54 s on 16 vCPUs (AMD EPYC).", "r²SCAN relaxation in VASP, after an impact (143 atoms): 4,433 s on 32 vCPUs (AMD EPYC).", "single point in VASP (r²SCAN), 2 runs (143 atoms): 4,682 to 6,908 s each on 32 vCPUs (AMD EPYC).", "r²SCAN single point in VASP, with Bader's charges by critic2 (143 atoms): 1,373 s on 32 vCPUs (Intel Xeon)."]}